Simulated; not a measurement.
{"property": "ideal tensile strength", "host": "CaO", "host_structure": "rock-salt", "load": "tension along [1 0 0]", "series": ["Ideal strengths of rock-salt CaO", "The ideal strength of rock-salt crystals in tension along [1 0 0]"], "definition": "The crystal is stretched along [1 0 0], which is z, with its atoms and the other five stresses relaxed. The x axis is along [0 1 0]. The ideal strength is the first peak of the true stress against the engineering strain, along a path that keeps the cell's periodicity and the symmetry that the load leaves. It is an upper bound for a crystal with no defects, and real ones usually fail far below it.", "method": "r²SCAN, PBEsol and RPBE each relaxed the crystal and followed its own path, in VASP 6.6.1 (a patched build), in a cell of 2 atoms with 512 k-points and Gaussian smearing of 0.07 eV. All values are from plane waves to 600 eV and the PAW datasets Ca_sv_GW and O_GW_new. Stresses were corrected for the basis's Pulay stress. An optimiser of ours relaxed whatever the load's symmetry leaves free, until what was left should change the stress by about 1% or 0.02 GPa, though a point, even the peak, can be some 6% high where the crystal is about to give way. The highest point was then nudged, within that symmetry, and relaxed again more tightly. A fall of under 2% or 0.03 GPa isn't counted as a peak. The peak is the highest calculated point, so its strain can be off by half a step, and its stress can be about 2% low. HSE06 is a single point at r²SCAN's peak, on 216 k-points. Its stress is the slope of its energy along that path, with r²SCAN's change to the finer mesh added, so it only estimates its own peak. The runs had no spin. r²SCAN's path was tested near its highest stress, and further back if it was unstable there. The test took the phonons by finite displacements (Phonopy), at the 16 wavevectors of a supercell of 32 atoms with 16 k-points, and long waves in every direction from the elastic constants under that stress. It misses instabilities at other wavevectors, and any that has healed by that strain. Wavevectors are in the conventional cell's reciprocal vectors. A long wave's stiffness isn't given where a phonon at Γ is imaginary. Gaps are those on the k-mesh. There is no spin–orbit coupling, zero-point motion or temperature.", "known_errors": "On the cases calculated so far, the main method missed its check against published measurements, most of them taken from abstracts or at second hand: the limit in tension should be at least the strength of the best whiskers, nanowires and sheets, and was 2.4 times that at the median of 31 axes. But it was over 10% below in 5, mostly fcc metals along [1 1 0], whose measurements are themselves doubtful. Over all, the order was right in 84% of the pairs whose measurements differ by over 30%. In a sample of cases, a finer k-mesh with less smearing moved most peaks by under 1%, but several metals' by up to 7%. Where a curve pauses, the mesh can also decide whether that pause counts as the first peak, and so change the value severalfold. Single points in a second code, our DFT code, on the same structures gave most peak stresses within 2%, and all over 1 GPa within 6%. Where PBEsol's peak was estimated in the same way as HSE06's, as a test, it missed that functional's own by 1% at the median, but by over 10% in a few cases.", "peak_stress_GPa": {"r2SCAN": 13.0, "PBEsol": 12.5, "RPBE": 8.93, "HSE06": 11.9}, "agreement": "The methods span 4.07 GPa, or 35% of their mean size.", "strain_at_the_peak_percent": {"r2SCAN": 17.5, "PBEsol": 17.5, "RPBE": 17.5}, "how_the_path_ends": {"r2SCAN, PBEsol and RPBE": "The stress passes through a smooth peak."}, "earlier_instability": "In r²SCAN the path becomes unstable at about 8.6% strain and 10.5 GPa, which is 81% of its highest stress, by a soft phonon at Γ. Beyond that the crystal would leave this path. It may fail there, or turn into a less symmetric form that carries more, which wasn't followed.", "peak_stress_over_modulus_under_this_load_r2SCAN": 0.063, "unstrained_crystal": {"space_group": "Fm-3m (225)", "conventional_cell_to_which_the_indices_refer": {"r2SCAN": {"a_ang": 4.792}, "PBEsol": {"a_ang": 4.764}, "RPBE": {"a_ang": 4.886}}, "modulus_under_this_load_from_the_elastic_constants_r2SCAN_GPa": 206, "the_same_from_a_parabola_through_the_path's_first_three_points_r2SCAN_GPa": 205, "structure_r2SCAN": {"cell_ang": [[2.396, 2.396, 0.0], [0.0, 2.396, 2.396], [2.396, 0.0, 2.396]], "atoms_ang": ["Ca 0.000 0.000 0.000", "O 2.396 2.396 2.396"]}}, "path_r2SCAN": {"columns": ["strain_percent", "stress_GPa", "energy_meV_per_atom", "volume_change_percent", "strain_along_x_percent", "strain_along_y_percent", "the_Ca–O_bond_that_stretches_most_ang", "gap_eV"], "rows": ["0.0 | 0.0 | 0.0 | 0.0 | 0.0 | 0.0 | 2.396 | 4.2", "1.0 | 1.94 | 0.8 | 0.6 | -0.2 | -0.2 | 2.42 | 4.18", "2.5 | 4.43 | 4.9 | 1.5 | -0.5 | -0.5 | 2.456 | 4.15", "5.0 | 7.61 | 17.8 | 3.1 | -0.9 | -0.9 | 2.516 | 4.12", "7.5 | 9.85 | 36.3 | 4.7 | -1.3 | -1.3 | 2.576 | 4.11", "10.0 | 11.3 | 58.5 | 6.4 | -1.6 | -1.6 | 2.635 | 4.11", "12.5 | 12.3 | 83.0 | 8.1 | -2.0 | -2.0 | 2.695 | 4.11", "15.0 | 12.8 | 108.8 | 9.9 | -2.2 | -2.2 | 2.755 | 4.08", "17.5 | 13.0 | 135.2 | 11.8 | -2.5 | -2.5 | 2.815 | 3.85", "20.0 | 12.9 | 161.6 | 13.6 | -2.7 | -2.7 | 2.875 | 3.64", "22.5 | 12.7 | 187.5 | 15.5 | -2.9 | -2.9 | 2.935 | 3.44"]}, "tests_of_stability_r2SCAN": {"columns": ["strain_percent", "lowest_phonon", "stiffness_of_the_softest_long_wave_GPa"], "rows": ["5.0 | 4.47 THz at q = (0.5, 0, -0.5) | 60.3", "7.5 | 2.21 THz at Γ | 47.8", "10.0 | 2.51i THz at Γ | –", "15.0 | 4.36i THz at Γ | –"]}, "path_PBEsol_strain_percent_and_stress_GPa": "0.0 0.0; 1.0 1.92; 2.5 4.36; 5.0 7.48; 7.5 9.64; 10.0 11.1; 12.5 11.9; 15.0 12.4; 17.5 12.5; 20.0 12.4; 22.5 12.2", "path_RPBE_strain_percent_and_stress_GPa": "0.0 -0.01; 1.0 1.39; 2.5 3.16; 5.0 5.4; 7.5 6.95; 10.0 7.96; 12.5 8.56; 15.0 8.86; 17.5 8.93; 20.0 8.83; 22.5 8.61", "at_the_highest_stress_r2SCAN": {"space_group": "I4/mmm (139)", "stresses_xx_yy_zz_yz_xz_xy_GPa_tension_positive": [0.02, 0.02, 13.0, 0.0, 0.0, 0.0], "bonds_in_the_cell_with_their_lengths_unstrained_and_here_ang": ["2 Ca–O: 2.40 to 2.82", "4 Ca–O: 2.40 to 2.34"], "structure": {"cell_ang": [[2.337, 2.337, 0.0], [0.0, 2.337, 2.815], [2.337, 0.0, 2.815]], "atoms_ang": ["Ca 0.000 0.000 0.000", "O 2.337 2.337 2.815"]}}, "gaps_there_on_HSE06's_mesh_eV": {"HSE06": 4.74, "r2SCAN": 3.85}, "run_times": ["r²SCAN relaxation of the crystal, in VASP (2 atoms): 82 s on 16 vCPUs (AMD EPYC).", "r²SCAN relaxations along the path, in VASP (2 atoms): 186 s on 16 vCPUs (AMD EPYC).", "HSE06 single point at the peak, in VASP (2 atoms): 182 s on 32 vCPUs (AMD EPYC).", "r²SCAN single point at the peak, in VASP (2 atoms): 12 s on 16 vCPUs (AMD EPYC).", "r²SCAN phonons and stiffness of the unstrained crystal, in VASP (32 atoms): 330 s on 32 vCPUs (AMD EPYC).", "r²SCAN phonons and stiffness of the strained crystal, in VASP, 4 runs (32 atoms): 246 to 307 s each on 32 vCPUs (AMD EPYC).", "PBEsol relaxation of the crystal, in VASP (2 atoms): 10 s on 16 vCPUs (AMD EPYC).", "PBEsol relaxations along the path, in VASP (2 atoms): 68 s on 16 vCPUs (AMD EPYC).", "RPBE relaxation of the crystal, in VASP (2 atoms): 12 s on 16 vCPUs (Intel Xeon).", "RPBE relaxations along the path, in VASP (2 atoms): 75 s on 16 vCPUs (AMD EPYC)."]}